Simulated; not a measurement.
{"what": "One Ar atom of 25 eV hits α-quartz SiO₂(0001) with 9.7 geminal silanols per nm², after adding 2.8 HCl per nm², along the normal, as an ion from a plasma would", "aimed_at": "a point 0.1 Å from the highest Si atom", "series": "Other records change one of the energy, the projectile, the angle, the aim and the surface.", "method": "Born–Oppenheimer dynamics on r²SCAN forces from plane-wave PAW DFT in VASP, at a cutoff of 400 eV, with the PAW files Si_GW, O_GW_new, H_GW, Cl_h and Ar_GW, the Γ point, Gaussian smearing of 0.08 eV and no dipole correction. Our script moved the atoms by velocity Verlet, with a varying time step. The slab was relaxed in r²SCAN, to forces of 0.04 eV/Å, and starts at rest, with no thermal or zero-point motion. The Ar arrives as a neutral atom with 25 eV far from the surface, and stands for an ion that has been neutralised on its way in. The atoms at the slab's back are on weak springs, with friction and a mass of at least 16 daltons, so that they take up the shock as a deep solid would. Atoms over 4.8 Å to the side of the first contact have a weaker friction, which takes up what would have spread sideways, unless the projectile has touched them or they're off their sites. Spin-polarised states are tried as atoms come loose. They're also tried every 70 steps while a bond is broken. If a trial's state is lower, and the atom or group that gains the moment is loose, that gets the difference back as motion, having been pulled back by too high a state. Otherwise the difference is lost. Whatever comes clear of the slab is taken out of the cell, and its energy is corrected for the rest of its way by calculating it and the slab apart. The run ends 60 fs after the last atom had 1 eV or was on its way out, or at a limit of time or steps. It goes on for up to 510 fs after the hardest collision while a halogen, or a projectile heavier than He, is driven in and most of the energy is potential, since it may then rebound. If a bond has changed, an atom other than H is over 2 Å from its place, or the slab has gained or lost an atom, it's then relaxed with its back held, which is a sudden quench.", "surface": "The slab was cut from the bulk crystal, with five planes of Si. Its lowest layers are held at the bulk's places, and their cut bonds are capped with OH. Its top was annealed with the learned potential PET-MAD-S 1.6, and r²SCAN+rVV10 then chose among several forms. The modified layer is the lowest of 5,634 structures that a search on learned potentials tried, of which r²SCAN+rVV10 in our DFT code relaxed and ranked the best. It needn't be the form that a plasma leaves. The cell is Si₃₅Cl₄O₈₄H₃₂, over 144 Å², and 11.6 Å thick. Here only 49 atoms count as its back, and the rest are free. Before the impact, as judged by distance, 0 of the cell's 4 Cl atoms are already bonded to the host, and these molecules or ions lie loose on it: 4 HCl.", "known_errors": "This is one trajectory, and no yield or mean. The first collision changes smoothly with the aim and the energy, but what leaves and what damage stays can change wholly with a shift of a few tenths of an Å, as a real surface's vibrations would bring. The surface is undamaged, where one under a plasma is soon disordered. The electrons stay in their ground state, so an ion's neutralisation energy and any heating of the electrons are left out. Along the part of its path that lies no more than 1 Å outside the slab, Lindhard and Scharff's formula puts the projectile's loss to them at 1.6 eV (6% of its energy), which is only a rough guide for so slow an atom, and ignores the slab's gap, which should lessen it. The usual cells' sizes and frictions were tested with the learned potential NEP89 and a ZBL repulsion, on 780 impacts of Ar at 25 to 75 eV on 13 surfaces, against cells of about 800 to 1,500 atoms, which for the amorphous ones were wider but no deeper. The projectile's fate was the same in 97%, and the energy that it kept differed by a mean 0.4% of the impact's. Where either cell lost an atom off its top, both lost as many in about 70%. The counts of broken bonds differed by 28% of their mean. This sort of impact hasn't been checked against measurements.", "doubts": ["Some of these results are doubtful; see the notes after them."], "depths": "Depths count down from the host's top, which is the highest atom of its own elements in the slab at rest, outside any loose molecule, and are negative above that. Bonds are judged by distance.", "first_atoms_near_the_line_of_flight_in_r²SCAN": [{"atom": "H", "depth_Å": -1.17, "off_the_line_by_Å": 1.83, "bonded_to": "1 Cl", "its_shortest_bond_Å": 1.33, "Bader_charge_e": 0.44}, {"atom": "H", "depth_Å": -0.65, "off_the_line_by_Å": 1.46, "bonded_to": "1 O", "its_shortest_bond_Å": 0.99, "Bader_charge_e": 0.68}, {"atom": "O", "depth_Å": 0.13, "off_the_line_by_Å": 1.29, "bonded_to": "1 Si and 1 H", "its_shortest_bond_Å": 0.99, "Bader_charge_e": -1.49}, {"atom": "O", "depth_Å": 0.33, "off_the_line_by_Å": 1.38, "bonded_to": "1 Si and 1 H", "its_shortest_bond_Å": 1.01, "Bader_charge_e": -1.53}], "the_trajectory_in_r²SCAN": {"fs": 415, "steps": 400, "the_projectile's_greatest_depth_Å": -0.2, "its_closest_approaches_Å": {"Cl": 2.57, "H": 1.9, "O": 1.84, "Si": 1.7}, "what_came_clear": [{"what": "Ar", "through": "the top", "clear_after_fs": 254, "kinetic_energy_far_away_eV": 1.18, "degrees_from_the_normal": 46, "turned_by_degrees": 134, "cost_of_the_rest_of_its_way_when_taken_out_eV": 0.02}], "greatest_kinetic_energy_of_one_of_the_slab's_atoms_eV": {"Si": {"in_the_trajectory": 2.9, "from_a_head-on_collision_of_two_free_atoms": 24.24}, "O": {"in_the_trajectory": 7.0, "from_a_head-on_collision_of_two_free_atoms": 20.42}, "H": {"in_the_trajectory": 1.1, "from_a_head-on_collision_of_two_free_atoms": 2.4}, "Cl": {"in_the_trajectory": 0.44, "from_a_head-on_collision_of_two_free_atoms": 24.91}}, "where_the_energy_is_at_the_end_eV": {"the_motion_of_all_that_left": 1.18, "the_motion_of_all_that_stayed": 4.81, "potential_energy": 9.43, "taken_up_by_friction": 10.5, "lost_by_the_total's_error": -0.91}, "some_steps": {"columns": ["fs", "the projectile's depth, Å", "its kinetic energy, eV", "its nearest atom, Å", "the slab's kinetic energy, eV", "the potential energy, eV"], "rows": [[1.2, -4.96, 25.01, "Cl 3.69", 0.0, -0.01], [7.1, -4.31, 24.94, "Cl 3.25", 0.0, 0.05], [13.0, -3.66, 24.66, "Cl 2.88", 0.0, 0.31], [19.0, -3.02, 24.07, "H 2.60", 0.03, 0.86], [25.0, -2.37, 23.32, "H 2.24", 0.15, 1.48], [31.1, -1.74, 21.76, "H 1.94", 0.48, 2.68], [38.7, -1.02, 14.06, "O 1.84", 2.86, 8.0], [48.8, -0.4, 3.82, "Si 1.71", 12.02, 9.04], [72.2, -0.25, 1.1, "O 2.38", 12.02, 11.71], [123.5, -0.94, 1.21, "H 2.38", 8.79, 14.41], [199.5, -2.16, 1.19, "H 3.16", 8.51, 12.37], [250.7, -3.03, 1.2, "O 3.68", 7.37, 11.66], [291.1, null, null, null, 6.6, 10.95], [413.3, null, null, null, 4.72, 9.54]]}}, "the_hardest_collision": {"about": "The step with the greatest force on the projectile, before anything had left. Its potential energy counts from the slab at rest and the projectile far away, and is a single point in each method on r²SCAN's structures.", "fs": 48.8, "depth_Å": -0.4, "nearest_atom": "Si", "distance_Å": 1.71, "r²SCAN_force_eV_per_Å": 20.0, "the_projectile's_kinetic_energy_eV": 3.82, "potential_energy_eV": {"r²SCAN": 9.04, "r²SCAN+rVV10": 8.84, "PBEsol": 8.63, "RPBE": 9.79}, "the_methods'_spread": "1.16 eV, which is 5% of the impact's energy"}, "afterwards": {"about": "The slab was relaxed in r²SCAN to forces of 0.07 eV/Å, which can leave a few tenths of an eV of strain. The lasting energy is that of this slab, and of each atom or group that was taken out, relaxed and at rest, over the untouched slab's and the free projectile's. The other methods' are single points on r²SCAN's structures.", "lasting_energy_eV (negative is downhill)": {"r²SCAN": 3.87, "r²SCAN+rVV10": 3.85, "PBEsol": 3.6, "RPBE": 3.67}, "methods_on_its_sign": "they agree", "starting_places_with_no_like_atom_within_1_Å": "1 Si, 2 Cl, 2 O and 6 H", "the_furthest_moves_of_over_1_Å": ["H from 1.19 -1.39 1.17 to 4.62 -1.61 2.78", "Cl from -2.67 0.13 2.19 to -6.15 -0.39 2.59", "O from -0.79 1.02 -0.13 to -2.56 1.52 -2.57", "H from -1.29 0.69 0.65 to -2.65 1.16 -1.67", "H from -3.47 0.25 1.14 to -6.13 0.52 1.64", "Cl from 1.95 -1.56 2.24 to 3.71 -2.51 2.92", "H from 1.65 3.74 -0.31 to 3.19 3.99 0.85", "Si from -0.09 -0.03 -1.16 to 0.51 -1.08 -2.06", "O from -5.79 2.50 -0.33 to -6.12 1.59 0.27", "H from -5.54 4.07 -0.42 to -4.66 3.65 -0.88"]}, "starting_structure": {"about": "36 atoms at and beneath the first contact, relaxed in r²SCAN. All places are in Cartesian Å, with x and y from the aim, and z from the host's top. The line of flight crosses x = y = 0 at z = -1.16.", "cell": [[6.439, 11.153, 0.0], [-12.878, 0.0, 0.0], [0.0, 0.0, 25.6]], "r²SCAN_gap_on_these_k-points_eV": 6.39, "atoms": ["Cl 1.95 -1.56 2.24", "Cl -2.67 0.13 2.19", "H 1.19 -1.39 1.17", "H -3.47 0.25 1.14", "H 3.37 -1.07 0.68", "H -1.29 0.69 0.65", "H -0.41 -4.17 0.64", "O 3.86 -0.71 -0.09", "O -0.79 1.02 -0.13", "O 0.09 -3.81 -0.13", "H 3.99 0.99 -0.29", "H -0.50 2.57 -0.30", "O 2.61 3.98 -0.31", "H 1.65 3.74 -0.31", "O 0.42 -1.32 -0.33", "H 0.11 -2.27 -0.35", "O -4.27 0.29 -0.36", "H -4.62 -0.64 -0.40", "O 4.36 1.87 -0.54", "O -0.11 3.46 -0.54", "Si -0.09 -0.03 -1.16", "Si -0.90 4.73 -1.15", "Si 3.58 3.09 -1.27", "O -3.50 2.42 -1.65", "O -2.57 -2.36 -1.66", "O 2.12 -4.09 -1.77", "O 1.20 0.71 -1.78", "O -1.10 -0.36 -2.39", "O 3.56 -2.02 -2.39", "O 2.71 2.69 -2.57", "Si -2.11 -1.49 -2.95", "Si 1.61 1.62 -3.06", "O 1.22 -2.40 -3.61", "O 0.31 2.37 -3.65", "O -1.35 -2.40 -4.05", "O 2.28 0.73 -4.23"]}, "notes_on_the_results": {"doubts": ["The total energy rose by up to 0.91 eV (4% of the impact's energy).", "The run reached its limit of steps at 415 fs, while an atom was still fast or loose or might rebound, so more might yet have happened."]}, "run_times": ["r²SCAN relaxation in VASP (155 atoms): 2,540 s on 32 vCPUs (Intel Xeon).", "single points of a free atom or molecule in VASP, in several spin states (r²SCAN) (1 atoms): 32 s on 16 vCPUs (AMD EPYC).", "a leg of a r²SCAN trajectory in VASP, 3 runs (156 atoms): 5,144 to 7,285 s each on 32 vCPUs (AMD EPYC, Intel Xeon).", "single points in VASP (r²SCAN, r²SCAN+rVV10, PBEsol, RPBE), 3 runs (155 to 156 atoms): 313 to 322 s each on 32 vCPUs (AMD EPYC, Intel Xeon).", "single points of a free atom or molecule in VASP, in several spin states (r²SCAN, r²SCAN+rVV10, PBEsol, RPBE) (1 atoms): 54 s on 16 vCPUs (AMD EPYC).", "r²SCAN relaxation in VASP, after an impact, 2 runs (155 atoms): 1,176 to 2,880 s each on 32 vCPUs (AMD EPYC).", "r²SCAN single point in VASP, with Bader's charges by critic2 (155 atoms): 207 s on 32 vCPUs (AMD EPYC)."]}